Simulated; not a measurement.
{"subject": "Diffusion of C as an interstitial along the Σ5 (310)[001] symmetric tilt boundary of CoSi2 (fluorite)", "series": ["Interstitials diffusing along the Σ5 (310)[001] symmetric tilt boundary of CoSi2 (fluorite), in which the moving element changes", "Diffusion of C as an interstitial along grain boundaries of CoSi2 (fluorite), in which the boundary changes"], "method": "Plane-wave PAW r²SCAN, at a cutoff of 510 eV, with no spin–orbit coupling, zero-point energy, tunnelling or entropy. The periodic cell has 174 sites and one defect, 8.4 Å from its images. Its size is fixed, as are the atoms at its second boundary, 12.4 Å away. The perfect crystal's cell has 96 sites, and meshes that are about as dense. A learned potential proposed the defect's forms and the hops between them, some of several atoms at once, within about 4.5 Å of the boundary. An optimiser of ours then relaxed on r²SCAN's forces the forms that might be lowest, and the forms and saddles of the lowest routes, aiming at 0.03 eV/Å, on 4 k-points and with a Gaussian smearing of 0.25 eV. Those runs had no spin. For some lesser hop it found only a path that stays under the route's top, and no saddle. Hops in which atoms pass from site to site in a ring round the cell, or that take an antisite about half its width from the rest of the defect, were left out. Each relaxed hop was traced from end to end, in steps that move no atom by more than about 1 Å, so a short one may have no points but its ends and its top. No frequencies were calculated. Each energy is a single point on 26 k-points, with a search for lower electronic states, extrapolated from a smearing of 0.15 eV. There the program solves a few k-points and interpolates to the rest, and the search's trials take a coarser mesh. The other methods are such single points on r²SCAN's deciding structures, on 26 k-points, scaled to their own volume of CoSi2: PBEsol (390 eV, lengths × 0.9993) and RPBE (390 eV, lengths × 1.0144). Lengths, charges and moments are r²SCAN's. A route is a chain of hops that carries C on without end, at least partly along the named direction, and its migration barrier is its highest point over that defect's lowest form. Each migration barrier counts from the lowest state in its own cell, so where the boundary binds the mover it can have a higher one than the crystal and still carry more.", "known_errors": "In random cases without a gap, a second search, twice as hard and on another potential, changed the easiest direction's value by 0.03 eV on average (2% of the mean value), and by over 0.1 eV in 4 of 32, and the other direction's by 0.02 eV on average (1% of the mean value), and by over 0.1 eV in 3 of 32. In tests, mostly of metals' grain boundaries, a new search in a cell of about twice the area changed the easiest direction's value by 0.15 eV on average (8% of the mean value), and by over 0.1 eV in 7 of 12, and the other direction's by 0.13 eV on average (6% of the mean value), and by over 0.1 eV in 3 of 11. One ordered boundary or interface at 0 K isn't a real one, which is more disordered and has many routes. ", "lab_check": "Too few measurements could be compared to pass or fail our migration barriers in conducting compounds. The mean error of r²SCAN was 1.56 eV for 3 loosely measured activation energies of guests in films of TiN (205% of their size, with all of ours too high). Such measurements disagree widely, and a film may have open gaps between its grains.", "clean_boundary": {"method": "r²SCAN", "crystal": "fluorite", "sigma": 5, "disorientation_deg": 36.87, "energy_J_m2": 1.29, "excess_volume_A": 0.22, "roomiest_hole_radius_A": 2.49, "roomiest_hole_radius_in_the_bulk_A": 2.3, "repeat_in_coincidence_cells": 2, "found_by": "A search of 6,984 trials on interatomic potentials, ranked by the learned PET-MAD, varied the grains' slide, the boundary's number of atoms and its repeat, at the crystal's composition. r²SCAN relaxed the lowest candidates, and this is the lowest of those that ended soundly, or the simplest that ties with it. Another form lies within 3% of its energy."}, "doubts": ["Some of these results are doubtful; see the notes after them."], "in_the_perfect_crystal": [{"defect": "C as an interstitial", "searched": {"PET-MAD": {"starts": 29, "forms": 5, "paths": 124}, "r²SCAN": {"forms": 5, "paths": 1, "further_tops_looked_at": 5}}, "forms": [{"form": "A", "C": {"neighbours_A": {"Si": [2.11, 2.12, 2.13, 2.13, 2.23, 2.57, 2.57, 2.63]}, "next_atom_beyond_those_A": 3.49, "Voronoi_volume_A3": 10.4, "Bader_charge_e": -2.27}, "antisites": ["C on Co"], "atoms_between_sites": ["Co"], "host_atoms_well_off_their_sites": 1, "over_the_lowest_form_eV": {"r²SCAN": 0.0}}, {"form": "B", "C": {"neighbours_A": {"Si": [1.74, 1.74], "Co": [1.81, 1.82]}, "next_atom_beyond_those_A": 3.02, "Voronoi_volume_A3": 10.2, "Bader_charge_e": -2.05}, "over_the_lowest_form_eV": {"r²SCAN": 0.9}}, {"form": "C", "C": {"neighbours_A": {"Si": [1.75, 2.14, 2.31, 2.33], "Co": [2.04, 2.04, 2.1]}, "next_atom_beyond_those_A": 2.87, "Voronoi_volume_A3": 9.1, "Bader_charge_e": -1.87}, "over_the_lowest_form_eV": {"r²SCAN": 1.46}}], "main_hops": [{"hop": 1, "between_forms": ["B", "C"], "atoms_that_move_A": [["C", 1.1]], "C_at_the_top": {"neighbours_A": {"Si": [1.73, 1.97, 2.09], "Co": [1.87, 2.25]}, "next_atom_beyond_those_A": 2.53, "Voronoi_volume_A3": 10.1, "Bader_charge_e": -2.06}, "top_over_its_two_ends_eV": {"r²SCAN": [0.62, 0.06]}, "top_over_the_lowest_form_eV": {"r²SCAN": 1.52}}], "lowest_route_in_any_direction": {"hops_in_a_repeat": 4, "repeat_A": 3.76, "highest_hop": 1, "migration_barrier_eV": {"r²SCAN": 1.52, "PBEsol": 1.54, "RPBE": 1.18}}}], "at_the_boundary": [{"defect": "C as an interstitial", "searched": {"PET-MAD": {"starts": 224, "forms": 187, "paths": 1021}, "r²SCAN": {"forms": 20, "paths": 17, "further_tops_looked_at": 28}}, "forms": [{"form": "A", "C": {"height_A": 0.06, "neighbours_A": {"Si": [1.89, 1.98, 2.01, 2.29], "Co": [2.1, 2.16]}, "next_atom_beyond_those_A": 2.77, "Voronoi_volume_A3": 10.4, "Bader_charge_e": -2.22}, "over_the_lowest_form_eV": {"r²SCAN": 0.0}}, {"form": "B", "C": {"height_A": 0.08, "neighbours_A": {"Si": [1.96, 1.97, 1.98, 2.0, 2.01], "Co": [2.14]}, "next_atom_beyond_those_A": 3.26, "Voronoi_volume_A3": 9.3, "Bader_charge_e": -2.86}, "over_the_lowest_form_eV": {"r²SCAN": 0.04}}, {"form": "C", "C": {"height_A": 1.81, "neighbours_A": {"Si": [1.85, 1.98, 1.99, 2.02, 2.06]}, "next_atom_beyond_those_A": 3.28, "Voronoi_volume_A3": 10.7, "Bader_charge_e": -2.86}, "atoms_between_sites": ["C", "Si"], "host_atoms_well_off_their_sites": 1, "over_the_lowest_form_eV": {"r²SCAN": 0.04}}, {"form": "D", "C": {"height_A": 0.03, "neighbours_A": {"Si": [1.95, 2.01, 2.02, 2.24], "Co": [2.08, 2.15]}, "next_atom_beyond_those_A": 2.6, "Voronoi_volume_A3": 10.2, "Bader_charge_e": -2.18}, "over_the_lowest_form_eV": {"r²SCAN": 0.19}}, {"form": "E", "C": {"height_A": 0.85, "neighbours_A": {"Si": [1.84, 1.92, 2.0, 2.03], "Co": [2.11]}, "next_atom_beyond_those_A": 2.78, "Voronoi_volume_A3": 9.7, "Bader_charge_e": -2.51}, "over_the_lowest_form_eV": {"r²SCAN": 0.26}}, {"form": "F", "C": {"height_A": 0.8, "neighbours_A": {"Si": [1.88, 1.91, 1.95, 2.17], "Co": [1.98, 2.12]}, "next_atom_beyond_those_A": 3.03, "Voronoi_volume_A3": 9.1, "Bader_charge_e": -2.45}, "over_the_lowest_form_eV": {"r²SCAN": 0.31}}, {"form": "G", "C": {"height_A": 0.9, "neighbours_A": {"Co": [1.84, 1.95, 2.05], "Si": [1.95, 2.01, 2.12]}, "next_atom_beyond_those_A": 3.03, "Voronoi_volume_A3": 8.6, "Bader_charge_e": -1.9}, "atoms_between_sites": ["C", "Co"], "host_atoms_well_off_their_sites": 1, "over_the_lowest_form_eV": {"r²SCAN": 0.72}}, {"form": "H", "C": {"height_A": 0.98, "neighbours_A": {"Si": [1.82, 1.94, 1.96, 1.99], "Co": [2.07]}, "next_atom_beyond_those_A": 2.91, "Voronoi_volume_A3": 9.6, "Bader_charge_e": -2.58}, "over_the_lowest_form_eV": {"r²SCAN": 0.78}}, {"form": "I", "C": {"height_A": 0.84, "neighbours_A": {"Si": [1.84, 1.89, 2.01, 2.07], "Co": [1.89]}, "next_atom_beyond_those_A": 2.92, "Voronoi_volume_A3": 9.6, "Bader_charge_e": -2.53}, "over_the_lowest_form_eV": {"r²SCAN": 0.83}}, {"form": "J", "C": {"height_A": 0.56, "neighbours_A": {"Si": [1.77, 1.95, 1.98], "Co": [2.14, 2.17, 2.26]}, "next_atom_beyond_those_A": 2.83, "Voronoi_volume_A3": 9.8, "Bader_charge_e": -2.21}, "atoms_between_sites": ["C", "Si"], "host_atoms_well_off_their_sites": 1, "over_the_lowest_form_eV": {"r²SCAN": 1.94}}, {"form": "K", "C": {"height_A": 0.03, "neighbours_A": {"Si": [1.83, 1.89], "Co": [1.85, 1.99, 2.08]}, "next_atom_beyond_those_A": 2.31, "Voronoi_volume_A3": 8.2, "Bader_charge_e": -2.04}, "atoms_between_sites": ["C", "Si"], "host_atoms_well_off_their_sites": 1, "over_the_lowest_form_eV": {"r²SCAN": 2.09}}], "main_hops": [{"hop": 1, "between_forms": ["E", "C"], "atoms_that_move_A": [["C", 2.44], ["Si", 1.29]], "C_at_the_top": {"height_A": 1.05, "neighbours_A": {"Si": [1.91, 1.92, 1.96, 2.05, 2.19]}, "next_atom_beyond_those_A": 2.84, "Voronoi_volume_A3": 9.8, "Bader_charge_e": -2.66}, "top": "A saddle that converged only to 0.13 eV/Å.", "top_over_its_two_ends_eV": {"r²SCAN": [0.94, 1.16]}, "top_over_the_lowest_form_eV": {"r²SCAN": 1.2}}, {"hop": 2, "between_forms": ["H", "D"], "atoms_that_move_A": [["C", 1.82]], "C_at_the_top": {"height_A": 0.22, "neighbours_A": {"Si": [1.82, 1.87, 1.89], "Co": [2.08]}, "next_atom_beyond_those_A": 2.78, "Voronoi_volume_A3": 10.4, "Bader_charge_e": -2.24}, "top_over_its_two_ends_eV": {"r²SCAN": [0.49, 1.08]}, "top_over_the_lowest_form_eV": {"r²SCAN": 1.27}}, {"hop": 3, "between_forms": ["F", "B"], "atoms_that_move_A": [["C", 3.16]], "C_at_the_top": {"height_A": 0.59, "neighbours_A": {"Si": [1.8, 1.86], "Co": [1.97]}, "next_atom_beyond_those_A": 2.33, "Voronoi_volume_A3": 10.3, "Bader_charge_e": -2.0}, "top_over_its_two_ends_eV": {"r²SCAN": [1.0, 1.27]}, "top_over_the_lowest_form_eV": {"r²SCAN": 1.31}}, {"hop": 4, "between_forms": ["B", "G"], "atoms_that_move_A": [["C", 2.96], ["Co", 0.96]], "C_at_the_top": {"height_A": 0.87, "neighbours_A": {"Co": [1.76, 1.95], "Si": [1.92, 2.01]}, "next_atom_beyond_those_A": 2.43, "Voronoi_volume_A3": 9.9, "Bader_charge_e": -1.54}, "top_over_its_two_ends_eV": {"r²SCAN": [1.62, 0.94]}, "top_over_the_lowest_form_eV": {"r²SCAN": 1.66}}, {"hop": 5, "between_forms": ["J", "I"], "atoms_that_move_A": [["C", 1.58], ["Si", 1.11]], "C_at_the_top": {"height_A": 0.56, "neighbours_A": {"Si": [1.77, 1.95, 1.98], "Co": [2.14, 2.17, 2.26]}, "next_atom_beyond_those_A": 2.83, "Voronoi_volume_A3": 9.8, "Bader_charge_e": -2.21}, "top": "Its higher end, as no barrier was found between the two.", "top_over_its_two_ends_eV": {"r²SCAN": [0.0, 1.12]}, "top_over_the_lowest_form_eV": {"r²SCAN": 1.94}}, {"hop": 6, "between_forms": ["K", "B"], "atoms_that_move_A": [["C", 2.11], ["Si", 0.88]], "C_at_the_top": {"height_A": 0.06, "neighbours_A": {"Co": [1.78, 1.94, 2.06], "Si": [1.81, 1.9]}, "next_atom_beyond_those_A": 2.4, "Voronoi_volume_A3": 8.1, "Bader_charge_e": -2.04}, "top_over_its_two_ends_eV": {"r²SCAN": [0.11, 2.16]}, "top_over_the_lowest_form_eV": {"r²SCAN": 2.2}}, {"hop": 7, "between_forms": ["J", "K"], "atoms_that_move_A": [["C", 0.88]], "C_at_the_top": {"height_A": 0.26, "neighbours_A": {"Si": [1.82, 1.91, 2.01], "Co": [2.08, 2.15]}, "next_atom_beyond_those_A": 2.4, "Voronoi_volume_A3": 9.0, "Bader_charge_e": -2.19}, "top_over_its_two_ends_eV": {"r²SCAN": [0.36, 0.22]}, "top_over_the_lowest_form_eV": {"r²SCAN": 2.3}}], "lowest_route_along_[001]": {"hops_in_a_repeat": 12, "repeat_A": {"[001]": 10.63, "[1-30]": 0.0}, "highest_hop": 4, "migration_barrier_eV": {"r²SCAN": 1.66, "PBEsol": 1.6, "RPBE": 1.47}}, "lowest_route_along_[1-30]": {"hops_in_a_repeat": 8, "repeat_A": {"[001]": 0.0, "[1-30]": 8.41}, "highest_hop": 7, "migration_barrier_eV": {"r²SCAN": 2.3, "PBEsol": 2.08, "RPBE": 2.0}}}], "result": {"in the perfect crystal": {"migration_barrier_eV": {"r²SCAN": 1.52, "PBEsol": 1.54, "RPBE": 1.18}}, "along [001]": {"migration_barrier_eV": {"r²SCAN": 1.66, "PBEsol": 1.6, "RPBE": 1.47}}, "along [1-30]": {"migration_barrier_eV": {"r²SCAN": 2.3, "PBEsol": 2.08, "RPBE": 2.0}}, "easiest_direction_less_the_perfect_crystal_eV": {"r²SCAN": 0.14, "PBEsol": 0.06, "RPBE": 0.29}, "with_the_segregation_energy_counted": {"about": "That difference plus the segregation energy is the change in the activation energy of the flux that this defect carries, while it's dilute and in equilibrium with the perfect crystal. A strongly bound one soon fills its sites, and then gains less. Another defect may carry more."}, "log10_rates": {"about": "The common logarithm of (kT/h) exp(−E/kT), per second, with that migration barrier as E. The prefactor is assumed, and entropies and correlation are left out, so it may be off by a few powers of ten. It's for a defect that is already there.", "at_100_C": {"easiest direction": {"r²SCAN": -9.5, "PBEsol": -8.7, "RPBE": -7.0, "spread": 2.5}, "perfect crystal": {"r²SCAN": -7.6, "PBEsol": -7.9, "RPBE": -3.0, "spread": 4.9}}, "at_400_C": {"easiest direction": {"r²SCAN": 0.7, "PBEsol": 1.2, "RPBE": 2.1, "spread": 1.4}, "perfect crystal": {"r²SCAN": 1.8, "PBEsol": 1.6, "RPBE": 4.3, "spread": 2.7}}}}, "structures": {"of": "C as an interstitial, at the boundary, relaxed in r²SCAN", "cell_A": [[10.6311, 0.0, 0.0], [0.0, 8.4046, 0.0], [0.0, 0.0, 24.8159]], "boundary_at_z_A": 12.41, "symbols": "Si Co Co Si Si Si Si Si Co Co Si Si Co Si Si Co Si Si Si Si Co Si Si Co Co Si Co Si Si Si Co Si Co Si Si Si Si Co Si Si Si Co Co Si Si Si Si Co Si Co Si Si Co Si Si Si Co Co Si Si Si Si Co Co Si Si Co Si Si Si Si Co Si Si Si Si Co Co Si Si Si Co Co Si Si Co Si Co Si Si Si Si Co Si Si Co Co Si Co Si Si Si Si Co Co Si Si Si Si Si Co Co Si Si Co Si Si Co Si Co Si Si Si Si Co Si Si Si Co Co Si Si Si Si Co Si Co Si Si Co Si Si Si Co Co Si Si Si Si Co Co Si Si Co Si Si Si Si Co Si Si Si Si Co Co Si Si Si Co Co Si Si Co Si C", "lowest_form_A": [[3.66, 7.07, 0.01], [2.72, 0.79, 0.03], [8.02, 0.85, 0.06], [0.06, 6.96, 0.96], [9.3, 2.71, 1.14], [1.3, 2.67, 1.15], [3.94, 2.69, 1.15], [6.72, 2.5, 1.17], [5.47, 6.51, 1.22], [7.83, 4.4, 1.83], [1.42, 0.26, 1.95], [9.24, 0.24, 1.96], [2.63, 4.32, 1.97], [4.04, 0.05, 1.97], [6.64, 0.03, 1.98], [8.08, 4.06, 22.85], [1.36, 8.12, 22.98], [9.35, 8.11, 22.99], [9.25, 2.19, 23.51], [1.4, 2.17, 23.52], [5.45, 6.57, 23.54], [6.73, 2.35, 23.58], [3.94, 2.54, 23.59], [0.08, 6.29, 23.7], [10.61, 3.74, 24.37], [6.38, 4.64, 24.62], [4.04, 4.79, 24.64], [8.87, 5.31, 24.75], [1.8, 5.15, 24.79], [7.25, 7.15, 24.79], [5.32, 1.77, 2.72], [9.26, 6.0, 2.78], [10.61, 1.85, 2.8], [1.36, 5.99, 2.82], [3.98, 5.96, 2.87], [6.68, 6.01, 3.0], [9.24, 3.53, 3.61], [2.66, 7.71, 3.63], [6.62, 3.48, 3.65], [1.34, 3.5, 3.66], [3.98, 3.47, 3.66], [8.01, 7.72, 3.67], [10.6, 5.18, 4.44], [1.31, 0.98, 4.49], [4.0, 0.97, 4.49], [6.64, 0.97, 4.5], [9.32, 1.0, 4.5], [5.32, 5.14, 4.55], [1.32, 6.85, 5.32], [7.97, 2.66, 5.31], [3.98, 6.85, 5.33], [9.31, 6.86, 5.35], [2.65, 2.63, 5.34], [6.66, 6.86, 5.36], [1.32, 4.34, 6.14], [9.31, 4.34, 6.17], [10.62, 0.13, 6.16], [5.32, 0.13, 6.18], [3.98, 4.3, 6.18], [6.68, 4.33, 6.2], [9.29, 1.83, 7.04], [1.32, 1.8, 7.02], [2.65, 6.0, 7.0], [7.99, 6.03, 7.03], [3.97, 1.78, 7.02], [6.68, 1.8, 7.04], [0.02, 3.52, 7.85], [1.31, 7.67, 7.81], [9.3, 7.73, 7.88], [4.0, 7.67, 7.84], [6.65, 7.69, 7.88], [5.35, 3.48, 7.84], [9.33, 5.2, 8.69], [1.35, 5.18, 8.69], [6.69, 5.14, 8.69], [4.01, 5.15, 8.64], [2.6, 0.89, 8.73], [7.98, 0.98, 8.79], [9.36, 2.67, 9.55], [3.96, 2.62, 9.37], [1.34, 2.66, 9.52], [0.02, 6.96, 9.59], [5.33, 6.8, 9.6], [6.63, 2.7, 9.62], [3.98, 0.06, 10.29], [8.08, 4.35, 10.38], [6.6, 0.1, 10.37], [2.78, 4.26, 10.37], [9.29, 0.24, 10.53], [1.29, 0.18, 10.49], [1.31, 5.92, 11.1], [9.17, 6.21, 11.12], [5.09, 1.84, 11.14], [3.92, 6.02, 11.15], [6.64, 5.88, 11.19], [10.67, 2.02, 11.37], [-0.34, 4.64, 12.19], [4.19, 3.75, 12.25], [6.52, 3.6, 12.28], [1.61, 3.57, 12.18], [8.73, 3.06, 12.25], [3.4, 1.09, 12.4], [6.88, 1.33, 12.42], [7.85, 7.66, 12.44], [2.55, 7.37, 12.46], [10.67, 1.54, 13.46], [1.24, 5.68, 13.58], [9.19, 5.93, 13.6], [6.64, 5.7, 13.55], [3.9, 5.86, 13.58], [5.07, 1.88, 13.62], [2.74, 3.99, 14.2], [9.22, 8.28, 14.34], [1.44, 8.13, 14.37], [8.06, 4.09, 14.32], [6.57, 8.36, 14.39], [4.0, 8.34, 14.44], [5.3, 6.62, 15.13], [1.34, 2.45, 15.25], [0.0, 6.63, 15.21], [9.21, 2.48, 15.34], [6.6, 2.49, 15.23], [3.92, 2.43, 15.42], [1.35, 4.92, 16.03], [7.94, 0.74, 16.02], [3.98, 4.93, 16.05], [9.28, 4.95, 16.08], [6.65, 4.94, 16.06], [2.61, 0.68, 16.06], [0.0, 3.26, 16.89], [9.28, 7.47, 16.9], [6.61, 7.45, 16.89], [3.99, 7.44, 16.92], [1.31, 7.42, 16.95], [5.31, 3.28, 16.95], [9.28, 1.57, 17.75], [2.66, 5.75, 17.73], [6.63, 1.57, 17.75], [1.31, 1.55, 17.75], [7.95, 5.79, 17.74], [3.98, 1.55, 17.77], [9.27, 4.08, 18.56], [1.34, 4.07, 18.58], [-0.02, 8.29, 18.59], [5.31, 8.28, 18.6], [6.64, 4.11, 18.61], [3.98, 4.09, 18.63], [1.33, 6.59, 19.43], [9.29, 6.6, 19.42], [7.95, 2.4, 19.44], [2.65, 2.38, 19.43], [6.65, 6.61, 19.47], [3.98, 6.59, 19.46], [10.61, 4.89, 20.23], [9.28, 0.72, 20.24], [1.35, 0.68, 20.25], [6.63, 0.72, 20.28], [4.0, 0.72, 20.3], [5.31, 4.91, 20.34], [1.27, 3.17, 21.07], [9.32, 3.18, 21.09], [3.92, 3.25, 21.11], [6.68, 3.26, 21.12], [8.02, 7.48, 21.16], [2.67, 7.45, 21.17], [1.32, 5.75, 21.85], [6.73, 5.71, 21.9], [9.32, 5.74, 21.92], [10.63, 1.37, 21.96], [5.31, 1.63, 22.04], [3.95, 5.67, 22.06], [6.65, 8.32, 22.76], [2.45, 4.04, 22.78], [4.03, 8.32, 22.79], [1.54, 9.21, 12.35]], "top_of_the_easiest_route_A": [[3.66, 7.07, 0.01], [2.72, 0.79, 0.03], [8.02, 0.85, 0.06], [0.06, 6.96, 0.96], [9.3, 2.71, 1.14], [1.3, 2.67, 1.15], [3.94, 2.69, 1.15], [6.72, 2.5, 1.17], [5.47, 6.51, 1.22], [7.83, 4.4, 1.83], [1.42, 0.26, 1.95], [9.24, 0.24, 1.96], [2.63, 4.32, 1.97], [4.04, 0.05, 1.97], [6.64, 0.03, 1.98], [8.08, 4.06, 22.85], [1.36, 8.12, 22.98], [9.35, 8.11, 22.99], [9.25, 2.19, 23.51], [1.4, 2.17, 23.52], [5.45, 6.57, 23.54], [6.73, 2.35, 23.58], [3.94, 2.54, 23.59], [0.08, 6.29, 23.7], [10.61, 3.74, 24.37], [6.38, 4.64, 24.62], [4.04, 4.79, 24.64], [8.87, 5.31, 24.75], [1.8, 5.15, 24.79], [7.25, 7.15, 24.79], [5.31, 1.78, 2.71], [9.25, 6.0, 2.78], [10.6, 1.85, 2.8], [1.34, 5.99, 2.81], [3.96, 5.98, 2.86], [6.67, 6.0, 3.0], [9.23, 3.54, 3.6], [2.64, 7.72, 3.62], [6.6, 3.49, 3.64], [1.31, 3.52, 3.65], [3.96, 3.47, 3.66], [7.99, 7.72, 3.67], [10.58, 5.2, 4.44], [1.29, 0.98, 4.48], [3.96, 1.0, 4.48], [6.61, 0.98, 4.48], [9.29, 1.01, 4.5], [5.28, 5.16, 4.54], [1.29, 6.88, 5.32], [7.95, 2.68, 5.3], [3.94, 6.86, 5.33], [9.28, 6.88, 5.36], [2.6, 2.66, 5.33], [6.61, 6.88, 5.35], [1.26, 4.36, 6.17], [9.26, 4.36, 6.15], [10.61, 0.16, 6.16], [5.27, 0.16, 6.16], [3.89, 4.36, 6.16], [6.62, 4.34, 6.18], [9.27, 1.85, 7.01], [1.27, 1.85, 7.03], [2.59, 6.05, 7.02], [7.94, 6.03, 7.03], [3.91, 1.82, 7.02], [6.61, 1.83, 6.98], [-0.07, 3.56, 7.88], [1.25, 7.73, 7.88], [9.27, 7.72, 7.84], [3.92, 7.73, 7.82], [6.59, 7.71, 7.81], [5.23, 3.52, 7.8], [9.19, 5.18, 8.74], [1.26, 5.23, 8.69], [6.56, 5.2, 8.64], [3.91, 5.2, 8.68], [2.57, 0.98, 8.74], [7.96, 0.98, 8.69], [9.22, 2.7, 9.55], [3.92, 2.7, 9.49], [1.27, 2.71, 9.53], [-0.1, 6.93, 9.58], [5.25, 6.9, 9.56], [6.56, 2.65, 9.38], [3.91, 0.17, 10.34], [7.7, 4.28, 10.44], [6.54, 0.19, 10.19], [2.6, 4.37, 10.44], [9.24, 0.22, 10.55], [1.23, 0.24, 10.49], [1.36, 6.2, 11.12], [9.24, 5.94, 11.15], [5.32, 1.89, 11.17], [3.89, 6.14, 11.13], [6.56, 6.09, 11.19], [10.58, 2.02, 11.28], [0.34, 4.59, 12.18], [4.26, 3.81, 12.04], [6.94, 3.14, 12.7], [1.86, 2.92, 12.22], [9.05, 3.39, 12.19], [3.5, 1.26, 12.44], [7.04, 0.97, 12.37], [8.02, 7.38, 12.55], [2.67, 7.58, 12.46], [10.6, 1.44, 13.39], [1.46, 5.83, 13.62], [9.46, 5.71, 13.61], [6.76, 5.75, 13.62], [4.0, 5.88, 13.55], [5.29, 1.72, 13.67], [2.79, 4.0, 14.2], [9.28, 8.13, 14.41], [1.45, 8.22, 14.39], [8.1, 4.09, 14.43], [6.66, 8.27, 14.47], [4.04, 8.31, 14.43], [5.35, 6.56, 15.18], [1.43, 2.39, 15.21], [0.11, 6.58, 15.27], [9.34, 2.38, 15.28], [6.74, 2.42, 15.27], [4.01, 2.38, 15.37], [1.44, 4.86, 16.04], [8.03, 0.67, 16.07], [4.04, 4.88, 16.06], [9.37, 4.91, 16.11], [6.72, 4.9, 16.11], [2.69, 0.67, 16.1], [0.09, 3.2, 16.88], [9.37, 7.41, 16.94], [6.68, 7.4, 16.94], [4.05, 7.41, 16.94], [1.39, 7.41, 16.96], [5.37, 3.24, 16.94], [9.36, 1.53, 17.75], [2.73, 5.72, 17.74], [6.69, 1.53, 17.76], [1.38, 1.52, 17.77], [8.02, 5.75, 17.78], [4.04, 1.53, 17.78], [9.34, 4.03, 18.56], [1.39, 4.04, 18.58], [0.05, 8.26, 18.61], [5.36, 8.25, 18.62], [6.68, 4.08, 18.62], [4.04, 4.05, 18.62], [1.39, 6.56, 19.44], [9.34, 6.58, 19.45], [8.01, 2.38, 19.44], [2.7, 2.36, 19.44], [6.69, 6.58, 19.48], [4.02, 6.57, 19.48], [10.65, 4.87, 20.23], [9.32, 0.69, 20.24], [1.39, 0.67, 20.27], [6.66, 0.72, 20.3], [4.04, 0.7, 20.31], [5.34, 4.88, 20.33], [1.3, 3.15, 21.07], [9.35, 3.17, 21.1], [3.95, 3.24, 21.12], [6.71, 3.24, 21.12], [8.04, 7.46, 21.17], [2.7, 7.43, 21.18], [1.34, 5.75, 21.86], [6.74, 5.71, 21.91], [9.34, 5.72, 21.92], [10.64, 1.37, 21.97], [5.33, 1.62, 22.04], [3.98, 5.65, 22.06], [6.66, 8.32, 22.76], [2.47, 4.04, 22.78], [4.04, 8.32, 22.79], [6.09, 4.17, 11.54]]}, "notes_on_the_results": {"doubts": ["For C as an interstitial, in the perfect crystal: its lowest form has an atom on another element's site, and might come apart. Such forms weren't sought systematically, so other cells may have one that was missed. In r²SCAN, at the relaxations' settings, it lies 0.82 eV under the lowest relaxed form with none, from which its barriers would be that much lower. Its routes don't pass that form, so its barriers assume equilibrium between the forms, and leaving it may take more.", "For C as an interstitial, in the perfect crystal: its lowest form also has Co of the clean cell over 0.7 Å from any site, as when the guest pushes an atom aside or takes its place."]}, "run_times": ["search for forms and paths on the learned potential PET-MAD, 2 runs (97 to 175 atoms): 3 to 12,482 s each on 16 vCPUs (AMD EPYC).", "r²SCAN relaxations of forms, paths and saddles in the DFT code, 67 runs (97 to 175 atoms): 61 to 4,043 s each on 8 vCPUs (AMD EPYC, AMD EPYC 9755, Intel Xeon).", "search for forms and paths on the learned potential PET-MAD, 16 runs (97 to 175 atoms): 2 to 2,879 s each on 8 vCPUs (AMD EPYC, Intel Xeon).", "r²SCAN single point, with a search for lower electronic states, in the DFT code, 17 runs (175 atoms): 735 to 1,463 s each on 16 vCPUs (AMD EPYC, AMD EPYC 9755, Intel Xeon, Intel Xeon 6975P-C).", "PBEsol stresses of the perfect crystal, for its lattice, in the DFT code (3 atoms): 6 s on 16 vCPUs (AMD EPYC).", "PBEsol single point, with a search for lower electronic states, in the DFT code, 4 runs (175 atoms): 20 to 31 s each on one H100.", "RPBE stresses of the perfect crystal, for its lattice, in the DFT code (3 atoms): 6 s on 16 vCPUs (AMD EPYC).", "RPBE single point, with a search for lower electronic states, in the DFT code, 4 runs (175 atoms): 23 to 31 s each on one H100.", "r²SCAN single point, with a search for lower electronic states, in the DFT code (174 atoms): 42 s on one H200.", "PBEsol single point, with a search for lower electronic states, in the DFT code (174 atoms): 25 s on one H200.", "RPBE single point, with a search for lower electronic states, in the DFT code (174 atoms): 19 s on one H200.", "r²SCAN single point, with a search for lower electronic states, in the DFT code, 5 runs (96 to 97 atoms): 316 to 971 s each on 8 vCPUs (AMD EPYC, AMD EPYC 9755, Intel Xeon).", "PBEsol single point, with a search for lower electronic states, in the DFT code, 3 runs (96 to 97 atoms): 119 to 183 s each on 8 vCPUs (AMD EPYC, AMD EPYC 9755).", "RPBE single point, with a search for lower electronic states, in the DFT code, 3 runs (96 to 97 atoms): 137 to 360 s each on 8 vCPUs (AMD EPYC, AMD EPYC 9755, Intel Xeon)."]}